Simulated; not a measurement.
{"formula": "Ca2TiO4", "space_group": "Pnma", "property": "phonon spectrum", "method": {"name": "harmonic phonons by finite displacements in r²SCAN", "program": "The DFT code for the forces and phonopy 4.13 for the interpolation, with our own scripts for the force constants and sums", "known_error": "In our tests of r²SCAN on insulators without moments, the highest optical frequency at Γ, without any longitudinal shift, was typically 1.3% from the measured one (91 crystals) and the entropy at 298 K 1.2% (62), with nine in ten within about 6 and 4%, but one soft polar mode was 30% too low."}, "notes": ["The force constants are from frozen waves at 8 distinct wavevectors, on a superlattice that is at least 10 Å across.", "The LO–TO splitting is from Born charges and ε∞ found by perturbation theory with r²SCAN.", "The optical frequencies at Γ are without the shift of the longitudinal modes.", "The sums over the modes are given whether or not the crystal survives to each temperature, and leave out anharmonicity and thermal expansion.", "An instability between the calculated wavevectors could be missed, as could a weak one to a uniform strain.", "The Debye temperature is that of a Debye spectrum with the same mean frequency, and can lie far from the usual one, which rests on the sound waves.", "The dispersion's lines are in the reciprocal axes of the conventional cell, and run from Γ up to the wave that doubles the primitive cell. A point with * is interpolated, which is least sure for the lowest branches, and can make a real mode imaginary. At ζ = 0 the longitudinal modes have their shift for that direction.", "Wavevectors q are in the reciprocal axes of the conventional cell.", "The remaining notes are on the crystal's structure and ground state.", "In a wide-gap oxide of Ti, V, Nb, Ta, Mo or W, the gap in r²SCAN is typically 0 to 15% below the measured edge of absorption, by our tests."], "values": {"has_imaginary_modes": false, "highest_frequency_cm-1": 824, "optical_frequencies_at_gamma_cm-1": [69, 105, 115, 115, 125, 130, 143, 148, 155, 159, 168, 185, 188, 192, 194, 204, 205, 205, 208, 212, 213, 230, 230, 233, 236, 238, 242, 253, 253, 259, 268, 286, 288, 288, 289, 294, 298, 301, 306, 306, 310, 311, 319, 334, 334, 336, 338, 341, 346, 346, 348, 357, 362, 367, 372, 381, 383, 407, 428, 432, 432, 440, 448, 465, 494, 665, 670, 677, 678, 681, 682, 691, 693, 699, 700, 713, 748, 750, 758, 766, 772], "highest_longitudinal_frequency_at_gamma_cm-1": 824, "frequencies_at_zone_boundary_cm-1": {"q = (1/2, 0, 0)": [51, 51, 59, 59, 89, 89, 110, 110, 143, 143, 152, 152, 173, 173, 174, 174, 192, 192, 207, 207, 214, 214, 216, 216, 222, 222, 230, 230, 249, 249, 249, 249, 275, 275, 290, 290, 290, 290, 296, 296, 305, 305, 311, 311, 316, 316, 336, 336, 341, 341, 342, 342, 347, 347, 369, 369, 373, 373, 385, 385, 425, 425, 434, 434, 441, 441, 484, 484, 672, 672, 675, 675, 683, 683, 696, 696, 707, 707, 748, 748, 760, 760, 778, 778], "q = (1/2, 0, 1/2)": [84, 84, 97, 97, 98, 98, 126, 126, 131, 131, 135, 135, 140, 140, 182, 182, 203, 203, 204, 204, 212, 212, 213, 213, 219, 219, 237, 237, 240, 240, 247, 247, 262, 262, 272, 272, 283, 283, 290, 290, 293, 293, 306, 306, 308, 308, 336, 336, 338, 338, 341, 341, 354, 354, 368, 368, 385, 385, 397, 397, 400, 400, 428, 428, 431, 431, 469, 469, 681, 681, 686, 686, 689, 689, 692, 692, 731, 731, 752, 752, 760, 760, 800, 800], "q = (0, 0, 1/2)": [86, 86, 97, 97, 116, 116, 117, 117, 118, 118, 127, 127, 148, 148, 177, 177, 195, 195, 207, 207, 220, 220, 221, 221, 222, 222, 236, 236, 239, 239, 248, 248, 248, 248, 282, 282, 283, 283, 288, 288, 293, 293, 306, 306, 308, 308, 328, 328, 339, 339, 344, 344, 357, 357, 369, 369, 384, 384, 398, 398, 398, 398, 428, 428, 429, 429, 470, 470, 672, 672, 686, 686, 692, 692, 692, 692, 738, 738, 753, 753, 760, 760, 798, 798], "q = (0, 1/2, 0)": [89, 89, 96, 96, 111, 111, 125, 125, 137, 137, 150, 150, 167, 167, 185, 185, 189, 189, 204, 204, 209, 209, 209, 209, 228, 228, 236, 236, 246, 246, 260, 260, 265, 265, 272, 272, 297, 297, 299, 299, 309, 309, 310, 310, 313, 313, 321, 321, 343, 343, 347, 347, 350, 350, 353, 353, 373, 373, 407, 407, 415, 415, 421, 421, 455, 455, 477, 477, 664, 664, 665, 665, 686, 686, 688, 688, 742, 742, 748, 748, 762, 762, 774, 774], "q = (1/2, 1/2, 0)": [92, 92, 92, 92, 111, 111, 111, 111, 148, 148, 148, 148, 179, 179, 179, 179, 197, 197, 197, 197, 207, 207, 207, 207, 233, 233, 233, 233, 251, 251, 251, 251, 273, 273, 273, 273, 296, 296, 296, 296, 310, 310, 310, 310, 317, 317, 317, 317, 344, 344, 344, 344, 352, 352, 352, 352, 389, 389, 389, 389, 417, 417, 417, 417, 468, 468, 468, 468, 664, 664, 664, 664, 688, 688, 688, 688, 745, 745, 745, 745, 768, 768, 768, 768], "q = (1/2, 1/2, 1/2)": [98, 98, 98, 98, 142, 142, 142, 142, 152, 152, 152, 152, 174, 174, 174, 174, 195, 195, 195, 195, 201, 201, 201, 201, 223, 223, 223, 223, 234, 234, 234, 234, 270, 270, 270, 270, 287, 287, 287, 287, 301, 301, 301, 301, 316, 316, 316, 316, 347, 347, 347, 347, 372, 372, 372, 372, 382, 382, 382, 382, 406, 406, 406, 406, 438, 438, 438, 438, 679, 679, 679, 679, 706, 706, 706, 706, 755, 755, 755, 755, 764, 764, 764, 764], "q = (0, 1/2, 1/2)": [112, 112, 114, 114, 122, 122, 137, 137, 149, 149, 152, 152, 167, 167, 179, 179, 180, 180, 196, 196, 207, 207, 210, 210, 226, 226, 226, 226, 232, 232, 237, 237, 255, 255, 277, 277, 280, 280, 293, 293, 300, 300, 305, 305, 317, 317, 321, 321, 335, 335, 358, 358, 366, 366, 373, 373, 383, 383, 394, 394, 400, 400, 406, 406, 435, 435, 438, 438, 665, 665, 692, 692, 701, 701, 713, 713, 754, 754, 754, 754, 761, 761, 767, 767]}, "dispersion_cm-1": {"(ζ, 0, 0)": {"ζ = 0": [0, 0, 0, 69, 105, 115, 115, 125, 130, 143, 148, 155, 159, 168, 185, 188, 192, 195, 203, 205, 208, 212, 213, 217, 230, 230, 233, 236, 238, 242, 253, 253, 259, 280, 286, 288, 288, 294, 298, 301, 301, 306, 306, 310, 311, 327, 334, 334, 336, 341, 346, 346, 348, 357, 362, 367, 372, 381, 383, 387, 422, 428, 432, 432, 440, 454, 465, 494, 665, 670, 678, 681, 682, 687, 691, 699, 700, 713, 748, 750, 757, 766, 772, 782], "ζ = 1/4*": [27, 30, 45, 66, 87, 105, 120, 126, 131, 143, 148, 157, 159, 169, 184, 185, 191, 194, 205, 208, 210, 212, 215, 216, 221, 230, 231, 233, 244, 247, 251, 252, 265, 279, 288, 288, 289, 293, 296, 299, 305, 306, 306, 311, 311, 324, 334, 336, 337, 341, 344, 345, 347, 352, 367, 368, 371, 379, 382, 388, 422, 428, 430, 436, 438, 448, 473, 491, 667, 672, 676, 679, 682, 685, 693, 699, 702, 711, 748, 749, 758, 763, 774, 781], "ζ = 1/2": [51, 51, 59, 59, 89, 89, 110, 110, 143, 143, 152, 152, 173, 173, 174, 174, 192, 192, 207, 207, 214, 214, 216, 216, 222, 222, 230, 230, 249, 249, 249, 249, 275, 275, 290, 290, 290, 290, 296, 296, 305, 305, 311, 311, 316, 316, 336, 336, 341, 341, 342, 342, 347, 347, 369, 369, 373, 373, 385, 385, 425, 425, 434, 434, 441, 441, 484, 484, 672, 672, 675, 675, 683, 683, 696, 696, 707, 707, 748, 748, 760, 760, 778, 778]}, "(0, ζ, 0)": {"ζ = 0": [0, 0, 0, 69, 105, 115, 115, 125, 130, 143, 148, 155, 159, 168, 185, 188, 193, 194, 203, 205, 208, 212, 213, 213, 230, 230, 233, 236, 242, 243, 253, 253, 259, 268, 286, 288, 288, 289, 298, 298, 301, 306, 310, 311, 319, 323, 334, 334, 336, 338, 341, 346, 348, 357, 362, 367, 372, 381, 383, 407, 407, 428, 432, 432, 440, 448, 465, 494, 665, 677, 678, 681, 682, 691, 693, 699, 700, 713, 748, 750, 758, 766, 772, 791], "ζ = 1/4*": [46, 47, 82, 94, 107, 110, 113, 122, 135, 143, 155, 166, 167, 173, 179, 181, 184, 190, 192, 201, 204, 211, 216, 221, 227, 233, 236, 237, 237, 249, 252, 254, 266, 267, 281, 283, 289, 291, 298, 300, 301, 306, 308, 311, 316, 319, 328, 332, 342, 345, 346, 347, 347, 348, 355, 359, 372, 376, 395, 405, 408, 422, 427, 429, 448, 458, 462, 489, 665, 668, 671, 672, 683, 687, 689, 695, 724, 728, 748, 748, 762, 763, 772, 787], "ζ = 1/2": [89, 89, 96, 96, 111, 111, 125, 125, 137, 137, 150, 150, 167, 167, 185, 185, 189, 189, 204, 204, 209, 209, 209, 209, 228, 228, 236, 236, 246, 246, 260, 260, 265, 265, 272, 272, 297, 297, 299, 299, 309, 309, 310, 310, 313, 313, 321, 321, 343, 343, 347, 347, 350, 350, 353, 353, 373, 373, 407, 407, 415, 415, 421, 421, 455, 455, 477, 477, 664, 664, 665, 665, 686, 686, 688, 688, 742, 742, 748, 748, 762, 762, 774, 774]}, "(0, 0, ζ)": {"ζ = 0": [0, 0, 0, 69, 105, 115, 115, 125, 130, 144, 148, 155, 159, 168, 185, 188, 192, 194, 204, 205, 205, 208, 212, 213, 230, 231, 233, 236, 238, 242, 253, 253, 259, 268, 286, 288, 289, 294, 298, 301, 306, 306, 310, 311, 313, 319, 334, 336, 338, 341, 346, 346, 348, 357, 361, 367, 370, 372, 383, 398, 407, 428, 432, 440, 448, 452, 465, 494, 665, 670, 677, 678, 682, 691, 693, 699, 700, 713, 742, 750, 758, 766, 772, 824], "ζ = 1/4*": [59, 62, 74, 104, 108, 116, 117, 117, 122, 134, 142, 147, 152, 164, 166, 178, 185, 192, 195, 206, 211, 215, 219, 219, 227, 229, 229, 232, 241, 245, 245, 250, 252, 266, 277, 283, 286, 287, 298, 300, 301, 304, 307, 308, 317, 320, 327, 335, 336, 337, 341, 347, 356, 360, 367, 371, 380, 386, 387, 388, 394, 422, 425, 436, 438, 440, 464, 474, 668, 675, 675, 682, 684, 695, 697, 706, 711, 744, 744, 751, 762, 764, 765, 818], "ζ = 1/2": [86, 86, 97, 97, 116, 116, 117, 117, 118, 118, 127, 127, 148, 148, 177, 177, 195, 195, 207, 207, 220, 220, 221, 221, 222, 222, 236, 236, 239, 239, 248, 248, 248, 248, 282, 282, 283, 283, 288, 288, 293, 293, 306, 306, 308, 308, 328, 328, 339, 339, 344, 344, 357, 357, 369, 369, 384, 384, 398, 398, 398, 398, 428, 428, 429, 429, 470, 470, 672, 672, 686, 686, 692, 692, 692, 692, 738, 738, 753, 753, 760, 760, 798, 798]}}, "density_of_states": {"bin_width_cm-1": 50, "percent_of_modes": [0, 3, 9, 10, 15, 10, 14, 10, 7, 2, 0, 0, 0, 8, 5, 6, 0]}, "mean_frequency_cm-1": 354, "mean_frequency_by_element_cm-1": {"Ca": 224, "Ti": 382, "O": 411}, "debye_temperature_of_the_mean_frequency_K": 679, "widest_gap_cm-1": 170, "branch_groups": [{"branches": 68, "range_cm-1": [0, 494], "kinetic_energy_percent": {"O": 53, "Ca": 35, "Ti": 12}}, {"branches": 16, "range_cm-1": [664, 824], "kinetic_energy_percent": {"O": 74, "Ti": 25}}], "zero_point_energy_meV_per_atom": 65.8, "vibrational_free_energy_meV_per_atom": {"50 K": 66, "100 K": 64, "200 K": 56, "298 K": 40, "600 K": -45, "1000 K": -214}, "vibrational_entropy_J_per_K_mol_atoms": {"50 K": 0.8, "100 K": 4.1, "200 K": 12.1, "298 K": 19.1, "600 K": 34.1, "1000 K": 46.3}, "isochoric_heat_capacity_J_per_K_mol_atoms": {"50 K": 2.2, "100 K": 7.8, "200 K": 15.5, "298 K": 19.3, "600 K": 23.1, "1000 K": 24.3}, "isochoric_specific_heat_at_298_K_J_per_g_K": 0.702, "mean_on_site_force_constant_N_per_m": {"Ca": 139, "Ti": 589, "O": 197}, "rms_displacement_along_one_axis_at_298_K_Å": {"Ca": 0.084, "Ti": 0.072, "O": 0.088}, "rms_displacement_along_one_axis_at_0_K_Å": {"Ca": 0.048, "Ti": 0.04, "O": 0.058}, "rms_displacement_by_axis_at_298_K_Å": {"Ca": {"a": 0.089, "b": 0.083, "c": 0.08}, "Ti": {"a": 0.077, "b": 0.076, "c": 0.061}, "O": {"a": 0.092, "b": 0.089, "c": 0.083}}}, "structure": {"cell": {"a": 11.356, "b": 6.754, "c": 5.39}, "sites": [["Ca", "4a", 0, 0, 0], ["Ca", "4c", 0.2223, 0.25, 0.4929], ["Ti", "4c", 0.4038, 0.25, 0.9351], ["O", "4c", 0.0479, 0.25, 0.7152], ["O", "4c", 0.4071, 0.25, 0.2755], ["O", "8d", 0.1633, 0.5397, 0.2802]], "relaxed_in": "r²SCAN", "starting_structure": "a guess, made by putting other elements into another crystal's structure, and relaxing or resizing it with learned potentials"}, "ground_state": {"method": "r²SCAN", "program": "dft", "energy_above_hull_meV_per_atom": 0, "magnetic_order": "none"}, "notes_on_the_results": {"notes": ["The zone's boundary is listed only where a wave doubles the cell. The softest mode there has 44% of its kinetic energy on Ca, 32% on O and 24% on Ti, and moves the atoms mostly along b."]}, "run_times": {"this_property": ["r²SCAN single point (28 atoms, 32 k-points): 18 s on 4 vCPUs (AMD EPYC).", "r²SCAN single point, 114 runs: from 9 s (28 atoms, 32 k-points) to 46 s (56 atoms, 16 k-points) on 16 vCPUs (AMD EPYC), summing to 46 min.", "r²SCAN DFPT permittivity and Born charges with their ground state (28 atoms, 24 k-points, further k-points of its own for the field's response): 18 s on 16 vCPUs (AMD EPYC).", "phonopy, phonon spectrum and thermal properties from given force constants (28 atoms): 6 s on 4 vCPUs (AMD EPYC).", "phonopy, phonon density of states from given force constants (28 atoms): 3 s on 4 vCPUs (AMD EPYC).", "phonopy, phonon dispersion from given force constants (28 atoms): 2 s on 4 vCPUs (AMD EPYC).", "Together these used 12 vCPU-hours."]}}